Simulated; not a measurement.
{"series": "added HX (1.1 per nm², or 1/12 for each (1×1) cell of the unreconstructed face), on hydroxylated MgO(111), with 13.1 bridging OH per nm²", "what_changes": "the halogen X", "about": "These values are gathered from the members' own records, and the series may have further members that aren't given here. A pair of members is compared in the methods that have both. The methods disagree on it if two put it in opposite orders, each by more than any stated margin, and it's otherwise too close to tell if one is within that margin. Signs are counted likewise. A percentage is null where the mean size is within the margin. Agreement between methods doesn't show that they're right.", "quantities": [{"quantity": "the mean energy of HX(g) → HX(surface, split or whole), in eV", "methods_and_checks": ["r²SCAN+rVV10, on the lowest structures that a search on learned potentials and DFT's relaxations found. A mean or a change counts from the starting surface. RPBE, rev-vdW-DF2 and HSE06 are single points on the r²SCAN+rVV10 structures and lattice, and of those only rev-vdW-DF2 has dispersion. The cell keeps the untreated lattice, so a modified layer can be strained. Energies have no zero-point, thermal or spin–orbit terms, and none is a barrier. These values haven't been checked against measurements."], "members": [{"member": "F", "note": "Back bonds broken in the cell: 3 (3 of them to the starting surface's bridging OH, NHₓ or F). Added atoms that lie beneath a neighbour, other than H on N, O or a halogen: 0. Still whole: 0 of the 1 HF. Formed, and still on the surface: 1 H₂O.", "r²SCAN+rVV10": -1.55, "RPBE": -1.32, "rev-vdW-DF2": -1.48, "HSE06": -1.42}, {"member": "Cl", "note": "The added atoms lie on the surface, and break none of its back bonds. Still whole: 0 of the 1 HCl. Formed, and still on the surface: 1 H₂O (1 bonded to an atom of the surface).", "r²SCAN+rVV10": -1.1, "RPBE": -0.67, "rev-vdW-DF2": -1.03, "HSE06": -0.92}], "agreement": {"margin": 0.03, "all methods": {"on_each_member's_sign": {"agree": 2, "disagree": 0}, "on_each_pair's_order": {"agree": 1, "disagree": 0}}, "RPBE against r²SCAN+rVV10": {"on_each_member's_sign": {"agree": 2, "disagree": 0}, "on_each_pair's_order": {"agree": 1, "disagree": 0}, "mean_difference": 0.33, "mean_absolute_difference_as_percent_of_the_mean_size": 24.9, "mean_absolute_difference_in_changes_between_members_as_percent_of_their_mean_size": 44.4}, "rev-vdW-DF2 against r²SCAN+rVV10": {"on_each_member's_sign": {"agree": 2, "disagree": 0}, "on_each_pair's_order": {"agree": 1, "disagree": 0}, "mean_difference": 0.07, "mean_absolute_difference_as_percent_of_the_mean_size": 5.3, "mean_absolute_difference_in_changes_between_members_as_percent_of_their_mean_size": 0.0}, "HSE06 against r²SCAN+rVV10": {"on_each_member's_sign": {"agree": 2, "disagree": 0}, "on_each_pair's_order": {"agree": 1, "disagree": 0}, "mean_difference": 0.155, "mean_absolute_difference_as_percent_of_the_mean_size": 11.7, "mean_absolute_difference_in_changes_between_members_as_percent_of_their_mean_size": 11.1}}}, {"quantity": "the rise of the vacuum level over the slab's inside, in eV", "methods_and_checks": [{"for": ["F"], "about": "r²SCAN+rVV10, on the lowest structures that a search on learned potentials and DFT's relaxations found. A mean or a change counts from the starting surface. RPBE, rev-vdW-DF2 and HSE06 are single points on the r²SCAN+rVV10 structures and lattice, and of those only rev-vdW-DF2 has dispersion. The cell keeps the untreated lattice, so a modified layer can be strained. Energies have no zero-point, thermal or spin–orbit terms, and none is a barrier. These values haven't been checked against measurements. A rebuilt layer's shift of levels depends on the structure that its search ended in, which all the methods share. In 76 such layers a second search moved it by a mean 22% (0.24 eV) in r²SCAN+rVV10, and by up to 2 eV, with a change of sign. It moved 78 plain overlayers' shifts by a mean 4%, and seven of those by 0.05 to 0.5 eV."}, {"for": ["Cl"], "about": "r²SCAN+rVV10, on the lowest structures that a search on learned potentials and DFT's relaxations found. A mean or a change counts from the starting surface. RPBE, rev-vdW-DF2 and HSE06 are single points on the r²SCAN+rVV10 structures and lattice, and of those only rev-vdW-DF2 has dispersion. The cell keeps the untreated lattice, so a modified layer can be strained. Energies have no zero-point, thermal or spin–orbit terms, and none is a barrier. These values haven't been checked against measurements."}], "members": [{"member": "F", "r²SCAN+rVV10": 0.46, "RPBE": 0.45, "rev-vdW-DF2": 0.44, "HSE06": 0.48}, {"member": "Cl", "r²SCAN+rVV10": 2.35, "RPBE": 2.3, "rev-vdW-DF2": 2.27, "HSE06": 2.41}], "agreement": {"margin": 0.03, "all methods": {"on_each_member's_sign": {"agree": 2, "disagree": 0}, "on_each_pair's_order": {"agree": 1, "disagree": 0}}, "RPBE against r²SCAN+rVV10": {"on_each_member's_sign": {"agree": 2, "disagree": 0}, "on_each_pair's_order": {"agree": 1, "disagree": 0}, "mean_difference": -0.03, "mean_absolute_difference_as_percent_of_the_mean_size": 2.1, "mean_absolute_difference_in_changes_between_members_as_percent_of_their_mean_size": 2.1}, "rev-vdW-DF2 against r²SCAN+rVV10": {"on_each_member's_sign": {"agree": 2, "disagree": 0}, "on_each_pair's_order": {"agree": 1, "disagree": 0}, "mean_difference": -0.05, "mean_absolute_difference_as_percent_of_the_mean_size": 3.6, "mean_absolute_difference_in_changes_between_members_as_percent_of_their_mean_size": 3.2}, "HSE06 against r²SCAN+rVV10": {"on_each_member's_sign": {"agree": 2, "disagree": 0}, "on_each_pair's_order": {"agree": 1, "disagree": 0}, "mean_difference": 0.04, "mean_absolute_difference_as_percent_of_the_mean_size": 2.8, "mean_absolute_difference_in_changes_between_members_as_percent_of_their_mean_size": 2.1}}}, {"quantity": "the energy to take off H₂O(g), in eV", "methods_and_checks": ["r²SCAN+rVV10. Each value is one local removal from the lowest structure that a search found, with ligands from within 5 Å. What stays behind was only relaxed, so a value is an upper bound, and can jump by several eV between members with the atom that was within reach and how well its hole heals. All the methods share those structures, so their agreement doesn't make such a jump a trend in etching. None has been checked against a measurement. RPBE, rev-vdW-DF2 and HSE06 are single points on the r²SCAN+rVV10 structures and lattice, and of those only rev-vdW-DF2 has dispersion. The cell keeps the untreated lattice, so a modified layer can be strained. Energies have no zero-point, thermal or spin–orbit terms, and none is a barrier."], "members": [{"member": "F", "note": "Bonds cut: none. It had 2 of its 2 ligands already.", "r²SCAN+rVV10": 0.62, "RPBE": 0.28, "rev-vdW-DF2": 0.57, "HSE06": 0.45}, {"member": "Cl", "note": "Bonds cut: 3 Mg–O. It had 2 of its 2 ligands already.", "r²SCAN+rVV10": 0.7, "RPBE": 0.38, "rev-vdW-DF2": 0.68, "HSE06": 0.51}], "agreement": {"margin": 0.03, "all methods": {"on_each_member's_sign": {"agree": 2, "disagree": 0}, "on_each_pair's_order": {"agree": 1, "disagree": 0}}, "RPBE against r²SCAN+rVV10": {"on_each_member's_sign": {"agree": 2, "disagree": 0}, "on_each_pair's_order": {"agree": 1, "disagree": 0}, "mean_difference": -0.33, "mean_absolute_difference_as_percent_of_the_mean_size": 50.0, "mean_absolute_difference_in_changes_between_members_as_percent_of_their_mean_size": 25.0}, "rev-vdW-DF2 against r²SCAN+rVV10": {"on_each_member's_sign": {"agree": 2, "disagree": 0}, "on_each_pair's_order": {"agree": 1, "disagree": 0}, "mean_difference": -0.035, "mean_absolute_difference_as_percent_of_the_mean_size": 5.3, "mean_absolute_difference_in_changes_between_members_as_percent_of_their_mean_size": 37.5}, "HSE06 against r²SCAN+rVV10": {"on_each_member's_sign": {"agree": 2, "disagree": 0}, "on_each_pair's_order": {"agree": 1, "disagree": 0}, "mean_difference": -0.18, "mean_absolute_difference_as_percent_of_the_mean_size": 27.3, "mean_absolute_difference_in_changes_between_members_as_percent_of_their_mean_size": 25.0}}}]}